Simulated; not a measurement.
{"formula": "MgTeO3", "space_group": "Pnma", "property": "dielectric response", "method": {"name": "r²SCAN perturbation theory, at 0 K", "program": "dft", "known_error": "In our tests against measurements, in r²SCAN, electronic permittivities of main-group and closed-shell compounds were typically 4% too high (65 crystals), and static ones under 20 were 4% off (85, mostly measured at room temperature)."}, "notes": ["The indices and the reflectance, at normal incidence, hold well below the gap and above the vibrations, and the polarisability is by Clausius and Mossotti's relation. A single permittivity is a mean over directions, and the single index and the reflectance follow from the mean electronic permittivity. The principal indices are listed lowest first, and the birefringence is their spread.", "Tensors have x along a and y in the plane of a and b, and a Born tensor is that of the atom at its site's listed position, with a row for each direction of the field. An element's sites are numbered in the structure's order.", "The listed frequencies are harmonic, at Γ and transverse, with each degenerate set given once. Stability away from Γ wasn't calculated.", "The values leave out spin–orbit coupling.", "The remaining notes are on the crystal's structure and ground state.", "The gap in r²SCAN is typically 20 to 30% too narrow, by our tests."], "caution": "Some of these results are doubtful; see the notes after them.", "values": {"static_permittivity": 14.6, "electronic_permittivity": 4.32, "ionic_permittivity": 10.3, "refractive_index": 2.08, "principal_refractive_indices": [1.976, 2.086, 2.166], "birefringence": 0.189, "reflectance_below_the_gap": 0.123, "electronic_polarisability_Å3_per_formula_unit": 7.6, "static_permittivity_tensor": [[10.8, 0, 0], [0, 19.5, 0], [0, 0, 13.5]], "electronic_permittivity_tensor": [[3.91, 0, 0], [0, 4.69, 0], [0, 0, 4.35]], "born_charges_e": [{"site": "Mg", "mean": 2.3, "tensor": [[2.3, 0, 0.29], [0.11, 2.18, 0.35], [-0.21, -0.34, 2.42]]}, {"site": "Te", "mean": 4.11, "tensor": [[3.63, 0, -0.03], [0, 4.89, 0], [0.35, 0, 3.8]]}, {"site": "O1", "mean": -2.07, "tensor": [[-1.68, 0, -0.38], [0, -1.58, 0], [-0.63, 0, -2.94]]}, {"site": "O2", "mean": -2.17, "tensor": [[-2.12, 0.21, -0.28], [0.64, -2.74, 0.03], [-0.59, 0.21, -1.64]]}], "infrared_active_frequencies_cm-1": [106, 122, 159, 219, 222, 229, 266, 269, 273, 287, 293, 307, 311, 331, 341, 355, 403, 404, 415, 442, 581, 614, 639, 680, 715], "permittivity_that_each_adds": [0.38, 0.05, 2.46, 0.6, 0.01, 0.86, 0.44, 0.69, 1.23, 0.4, 0.23, 0.13, 0.0, 0.02, 0.42, 0.07, 0.06, 0.5, 0.09, 0.54, 0.44, 0.47, 0.03, 0.15, 0.01], "other_optical_frequencies_cm-1": [107, 120, 139, 139, 143, 169, 172, 207, 236, 246, 256, 260, 264, 268, 286, 309, 309, 325, 355, 391, 394, 400, 423, 430, 443, 581, 603, 604, 610, 647, 667, 678], "highest_polar_longitudinal_frequency_cm-1": 749}, "structure": {"cell": {"a": 5.999, "b": 7.641, "c": 5.292}, "sites": [["Mg", "4a", 0, 0, 0], ["Te", "4c", 0.009, 0.25, 0.4871], ["O", "4c", 0.4477, 0.25, 0.6604], ["O", "8d", 0.1814, 0.5672, 0.6413]], "relaxed_in": "r²SCAN", "starting_structure": "a guess, made by putting other elements into another crystal's structure, and relaxing or resizing it with learned potentials"}, "ground_state": {"method": "r²SCAN", "program": "dft", "energy_above_hull_meV_per_atom": 62, "magnetic_order": "none"}, "notes_on_the_results": {"notes": ["The k-mesh may be coarse for the vibrations. It wasn't refined further, since a small error in their forces would change the static permittivity by under 4%.", "Of the 10.3 that the ions add to the mean permittivity, 2.46 comes from the vibration at 159 cm⁻¹ (kinetic energy 57% O, 27% Mg and 16% Te), 1.23 from that at 273 cm⁻¹ (67% O and 25% Mg) and 0.86 from that at 229 cm⁻¹ (65% O, 19% Mg and 17% Te). The lowest vibration that adds 0.1 or more is at 106 cm⁻¹ (69% Te, 20% Mg and 11% O), and adds 0.38. The polar vibrations' mean frequency, weighted by what each adds and taken over inverse squares, is 216 cm⁻¹.", "The lowest optical vibration's kinetic energy is 69% Te, 20% Mg and 11% O, and the highest one's 93% O.", "The structure's symmetry forbids piezoelectricity.", "The remaining notes are on the crystal's structure and ground state.", "Only estimates put some other structures of this formula higher, so one may still be lower. They rest partly on a stored DFT result in the DFT code's r²SCAN+rVV10, shifted by a fit to the scale of the DFT code's r²SCAN, and partly on a structure that a learned potential relaxed, and DFT didn't."]}, "run_times": {"this_property": ["r²SCAN DFPT Γ-point phonons, permittivity and Born charges with their ground state (20 atoms, 36 k-points, further k-points of its own for the field's response): 50 s on 16 vCPUs (Intel Xeon)."]}}